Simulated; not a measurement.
{"formula": "Y3Pt2", "space_group": "R-3", "property": "Bader charges", "method": {"name": "r²SCAN, with Bader's analysis of the density", "program": "our DFT code", "known_error": "In our tests on over 100 crystals, our DFT code's and VASP's mean charges of an element differed by 0.01 e in the median, and by about 0.3 e at most, in perchlorates, where our DFT code's match a calculation with all the electrons."}, "notes": ["A Bader charge is not an oxidation state: in a salt it's usually smaller, and in an alloy it also counts how the atoms share the space.", "Our own script averages the atoms' charges, and gives any maximum of the density on a bond between two like atoms of a non-metal or metalloid to those atoms.", "Electrons between the atoms, as in an electride, count as an atom's unless the density has a maximum there.", "The values leave out spin–orbit coupling."], "values": {"mean_charges_e": {"Y": 1.58, "Pt": -2.37}, "mean_basin_volumes_Å3": {"Y": 17.5, "Pt": 34.6}}, "structure": {"cell": {"a": 8.695, "c": 16.728}, "sites": [["Y", "3a", 0, 0, 0], ["Y", "6c", 0, 0, 0.1985], ["Y", "18f", 0.0085, 0.259, 0.5924], ["Pt", "18f", 0.0165, 0.6177, 0.5707]], "relaxed_in": "r²SCAN", "starting_structure": "a guess, made by putting other elements into another crystal's structure, and relaxing or resizing it with learned potentials"}, "ground_state": {"method": "r²SCAN", "program": "our DFT code", "energy_above_hull_meV_per_atom": 11, "magnetic_order": "none"}, "run_times": {"this_property": ["Our DFT code, r²SCAN single point with Bader charges (15 atoms, 324 k-points): 26 s on 16 vCPUs (Intel Xeon)."]}}